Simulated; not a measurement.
{"formula": "LaRh2O5", "space_group": "Pnma", "property": "orbital make-up of the electronic states", "method": {"name": "r²SCAN, with Löwdin's projections of the states", "program": "our DFT code", "known_error": "In our tests on 61 crystals, our DFT code and VASP agreed within 0.05 eV on a centre and 1 point on a share nine times in ten, but another choice of orbitals often changes a share by 10 to 60% of itself, and typically moves a centre by 0.1 eV, or by 0.3 for an early metal's d and 0.7 for a metal's p."}, "notes": ["Our DFT code projects the states on free atoms' orbitals, made orthogonal by Löwdin's method, and our own script averages over energy, so counts and shares are approximate.", "A shell's centre is the mean energy of the middle 80% of its filled states, over all its element's atoms, and its marks are the means around their 10% and 90% points. Its count includes its share of the bonds, so a formally empty shell has one too.", "What a shell has below the lowest energy that is counted, as in the 2s bands of N, O and F, is left out, so its count can be short.", "Energies are from the Fermi level, and states are counted down to −12 eV. A shell may have gaps between its marks, so its centre is a mean and needn't be a level. Weight in a distant band can pull a mark far out, and the centre too.", "Densities of states are of both spins, and are converged to about 5%, except beside narrow peaks and in dips. Those at the Fermi level are averaged over about 0.1 eV, so beside a steep edge they take in its tail.", "The rest of the states lies in shells that aren't named, such as most elements' outer s, or in no orbital, as between the atoms. Most metals' empty p shells aren't projected on, so their neighbours' counts and shares take in part of that weight.", "The d shell of La is wide enough to take in part of the neighbours' states, so its weight in the filled states and at the Fermi level can be too high.", "The f shell of La is empty in the free atom, so its count is mixed in from other states, and its weight in the filled states and at the Fermi level depends much on the projection.", "The remaining notes are on the crystal's structure and ground state.", "Without a U, r²SCAN can turn an insulating oxide or halide with moments into a metal.", "r²SCAN can give a metal moments that are too large, or that the real one lacks, and can choose the wrong order."], "structure": {"cell": {"a": 7.276, "b": 10.053, "c": 5.139}, "sites": [["La", "4c", 0.2378, 0.25, 0.1787], ["Rh", "8d", 0.0791, 0.5586, 0.252], ["O", "4c", 0.3893, 0.25, 0.6051], ["O", "8d", 0.0221, 0.1168, 0.409], ["O", "8d", 0.1677, 0.0455, 0.9232]], "relaxed_in": "r²SCAN", "starting_structure": "a guess, made by putting other elements into another crystal's structure, and relaxing or resizing it with learned potentials"}, "values": {"filled_shells": {"La 5d": {"electrons_per_atom": 1.1, "centre_eV": -4.27, "lower_mark_eV": -6.5, "upper_mark_eV": -1.1}, "La 4f": {"electrons_per_atom": 0.2, "centre_eV": -3.04, "lower_mark_eV": -5.7, "upper_mark_eV": -0.6}, "Rh 4d": {"electrons_per_atom": 7.1, "centre_eV": -2.98, "lower_mark_eV": -6.4, "upper_mark_eV": -0.5}, "O 2p": {"electrons_per_atom": 4.8, "centre_eV": -4.03, "lower_mark_eV": -6.5, "upper_mark_eV": -1.2}}, "states_at_the_fermi_level_per_eV_per_atom": 0.27, "mean_states_per_eV_per_atom_in_ranges_from_the_fermi_level": {"−1.5 to 0 eV": 0.8, "−0.3 to 0 eV": 0.59, "0 to 0.3 eV": 0.25, "0 to 1.5 eV": 0.12}, "shares_at_the_fermi_level_percent": {"Rh 4d": 56, "O 2p": 39, "La 5d": 2, "La 4f": 1, "the rest": 2}, "states_at_the_fermi_level_per_eV_per_atom_of_its_element": {"La 5d": 0.038, "La 4f": 0.014, "Rh 4d": 0.6, "O 2p": 0.17}}, "ground_state": {"method": "r²SCAN", "program": "our DFT code", "energy_above_hull_meV_per_atom": 4, "magnetic_order": "ferromagnetic"}, "notes_on_the_results": {"notes": ["Within 1.5 eV of the Fermi level the density of states, per eV and atom and averaged over about 0.1 eV, is highest (0.98) at −0.85 eV. It stays above half of that from −1.58 to −0.12 eV, which reaches beyond those 1.5 eV. Unaveraged, it is under 0.002, as in a gap or a very light band, from about +0.48 to +1.18 eV."]}, "run_times": {"this_property": ["Our DFT code, r²SCAN single point with density of states (32 atoms, 140 k-points, 819-point k-mesh for the density of states, spin-polarised): 3.9 min on 16 vCPUs (Intel Xeon)."]}}